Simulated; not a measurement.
{"formula": "Ti5InBi2", "space_group": "I4/mcm", "property": "magnetic ground state among collinear orders", "method": {"name": "r²SCAN", "program": "dft", "known_error": "On metals with no moment on V to Ni or in an f shell in our tests, it told rightly whether a magnet has a net moment or is an antiferromagnet in 4 of 7, gave moments to 7 of 18 that have no magnetic order, and made weak magnets' moments several times too large. Its competing phases and elements may have used any of our builds. Put on one zero, their energies agreed within 0.13 meV per atom in nine of ten, but about one magnetic run in fifty ended in another state."}, "notes": ["The values leave out spin–orbit coupling."], "values": {"magnetic_order": "none", "kind_of_order_is_decided_in_this_method": true, "net_moment_μB_per_formula_unit": 0.0}, "structure": {"cell": {"a": 10.713, "c": 5.429}, "sites": [["Ti", "4b", 0, 0.5, 0.25], ["Ti", "16k", 0.0761, 0.2279, 0], ["In", "4a", 0, 0, 0.25], ["Bi", "8h", 0.1648, 0.6648, 0]], "relaxed_in": "r²SCAN", "starting_structure": "a guess, made by putting other elements into another crystal's structure, and relaxing or resizing it with learned potentials"}, "ground_state": {"method": "r²SCAN", "program": "dft", "energy_above_hull_meV_per_atom": 24}, "notes_on_the_results": {"notes": ["No lower state came from starting with parallel or opposed spins. The first, coarse run had moments, which died in the relaxation."]}}